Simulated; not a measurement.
{"series": "Diffusion of Sn along the Σ11 (113)[1-10] symmetric tilt boundary of metals", "what_changes": "the host", "about": "These values are gathered from the members' own records, and the series may have further members that aren't given here. A pair of members is compared in the methods that have both. The methods disagree on it if two put it in opposite orders, each by more than any stated margin, and it's otherwise too close to tell if one is within that margin. Signs are counted likewise. A percentage is null where the mean size is within the margin. Agreement between methods doesn't show that they're right.", "quantities": [{"quantity": "activation energy in the easiest direction, in eV", "methods_and_checks": ["r²SCAN forms and saddles in the DFT code, from a learned potential's search, with the other methods as single points on those structures, scaled to their own lattices. They're at 0 K, with one defect in a small periodic cell. Each activation energy counts from the lowest state in its own cell, so a boundary that binds the mover can have a higher one than the crystal and still carry more. H, B, C, N and O were made to travel only as interstitials. This sort missed its lab check, of activation energies in metals. Differences between guests in one metal were off by 0.41 eV, or 148% of their measured size. Differences between metals' self-diffusion were off by 0.50 eV, or 54% of their measured size. Most guests' measurements are of the triple product, which includes segregation, and were compared with the route's top over the guest in the perfect crystal. The median of three of our higher-energy boundaries stood for a polycrystal. Each was taken in its easiest direction, though a real polycrystal needs the harder ones too."], "members": [{"member": "Mo (bcc)", "note": "For Sn as an interstitial, or on a site beside an interstitial Mo atom, at the boundary: its highest hop along [1-10] moves 4 atoms at once, by 8.3 Å in all, in a cell only 10.0 Å wide, so its barrier may depend on that width.", "r²SCAN": 2.95, "PBEsol": 2.99, "RPBE": 2.78}, {"member": "Rh (fcc)", "r²SCAN": 2.32, "PBEsol": 2.56, "RPBE": 2.14}, {"member": "Ir (fcc)", "r²SCAN": 2.54, "PBEsol": 2.78, "RPBE": 2.37}], "agreement": {"margin": 0.05, "all methods": {"on_each_member's_sign": {"agree": 3, "disagree": 0}, "on_each_pair's_order": {"agree": 3, "disagree": 0}}, "PBEsol against r²SCAN": {"on_each_member's_sign": {"agree": 3, "disagree": 0}, "on_each_pair's_order": {"agree": 3, "disagree": 0}, "mean_difference": 0.173, "mean_absolute_difference_as_percent_of_the_mean_size": 6.7, "mean_absolute_difference_in_changes_between_members_as_percent_of_their_mean_size": 31.7}, "RPBE against r²SCAN": {"on_each_member's_sign": {"agree": 3, "disagree": 0}, "on_each_pair's_order": {"agree": 3, "disagree": 0}, "mean_difference": -0.173, "mean_absolute_difference_as_percent_of_the_mean_size": 6.7, "mean_absolute_difference_in_changes_between_members_as_percent_of_their_mean_size": 1.6}}}, {"quantity": "segregation energy of the lowest state, in eV (negative where it's bound)", "methods_and_checks": ["r²SCAN forms and saddles in the DFT code, from a learned potential's search, with the other methods as single points on those structures, scaled to their own lattices. They're at 0 K, with one defect in a small periodic cell. Each activation energy counts from the lowest state in its own cell, so a boundary that binds the mover can have a higher one than the crystal and still carry more. H, B, C, N and O were made to travel only as interstitials. This sort missed its lab check, of activation energies in metals. Differences between guests in one metal were off by 0.41 eV, or 148% of their measured size. Differences between metals' self-diffusion were off by 0.50 eV, or 54% of their measured size. Most guests' measurements are of the triple product, which includes segregation, and were compared with the route's top over the guest in the perfect crystal. The median of three of our higher-energy boundaries stood for a polycrystal. Each was taken in its easiest direction, though a real polycrystal needs the harder ones too."], "members": [{"member": "Mo (bcc)", "note": "For Sn as an interstitial, or on a site beside an interstitial Mo atom, at the boundary: its highest hop along [1-10] moves 4 atoms at once, by 8.3 Å in all, in a cell only 10.0 Å wide, so its barrier may depend on that width.", "r²SCAN": -1.28, "PBEsol": -1.26, "RPBE": -1.26}, {"member": "Rh (fcc)", "r²SCAN": -0.29, "PBEsol": -0.32, "RPBE": -0.27}, {"member": "Ir (fcc)", "r²SCAN": -0.45, "PBEsol": -0.47, "RPBE": -0.43}], "agreement": {"margin": 0.05, "all methods": {"on_each_member's_sign": {"agree": 3, "disagree": 0}, "on_each_pair's_order": {"agree": 3, "disagree": 0}}, "PBEsol against r²SCAN": {"on_each_member's_sign": {"agree": 3, "disagree": 0}, "on_each_pair's_order": {"agree": 3, "disagree": 0}, "mean_difference": -0.01, "mean_absolute_difference_as_percent_of_the_mean_size": 3.5, "mean_absolute_difference_in_changes_between_members_as_percent_of_their_mean_size": 5.1}, "RPBE against r²SCAN": {"on_each_member's_sign": {"agree": 3, "disagree": 0}, "on_each_pair's_order": {"agree": 3, "disagree": 0}, "mean_difference": 0.02, "mean_absolute_difference_as_percent_of_the_mean_size": 3.0, "mean_absolute_difference_in_changes_between_members_as_percent_of_their_mean_size": 0.0}}}, {"quantity": "activation energy in the easiest direction less the perfect crystal's, in eV", "methods_and_checks": ["r²SCAN forms and saddles in the DFT code, from a learned potential's search, with the other methods as single points on those structures, scaled to their own lattices. They're at 0 K, with one defect in a small periodic cell. Each activation energy counts from the lowest state in its own cell, so a boundary that binds the mover can have a higher one than the crystal and still carry more. H, B, C, N and O were made to travel only as interstitials. This sort missed its lab check, of activation energies in metals. Differences between guests in one metal were off by 0.41 eV, or 148% of their measured size. Differences between metals' self-diffusion were off by 0.50 eV, or 54% of their measured size. Most guests' measurements are of the triple product, which includes segregation, and were compared with the route's top over the guest in the perfect crystal. The median of three of our higher-energy boundaries stood for a polycrystal. Each was taken in its easiest direction, though a real polycrystal needs the harder ones too."], "members": [{"member": "Mo (bcc)", "note": "For Sn as an interstitial, or on a site beside an interstitial Mo atom, at the boundary: its highest hop along [1-10] moves 4 atoms at once, by 8.3 Å in all, in a cell only 10.0 Å wide, so its barrier may depend on that width.", "r²SCAN": -1.21, "PBEsol": -1.0, "RPBE": -0.93}, {"member": "Rh (fcc)", "r²SCAN": -1.1, "PBEsol": -1.19, "RPBE": -1.03}, {"member": "Ir (fcc)", "r²SCAN": -1.34, "PBEsol": -1.43, "RPBE": -1.25}], "agreement": {"margin": 0.05, "all methods": {"on_each_member's_sign": {"agree": 3, "disagree": 0}, "on_each_pair's_order": {"agree": 2, "disagree": 1}}, "PBEsol against r²SCAN": {"on_each_member's_sign": {"agree": 3, "disagree": 0}, "on_each_pair's_order": {"agree": 2, "disagree": 1}, "mean_difference": 0.01, "mean_absolute_difference_as_percent_of_the_mean_size": 10.7, "mean_absolute_difference_in_changes_between_members_as_percent_of_their_mean_size": 125.0}, "RPBE against r²SCAN": {"on_each_member's_sign": {"agree": 3, "disagree": 0}, "on_each_pair's_order": {"agree": 2, "disagree": 1}, "mean_difference": 0.147, "mean_absolute_difference_as_percent_of_the_mean_size": 12.1, "mean_absolute_difference_in_changes_between_members_as_percent_of_their_mean_size": 87.5}}}, {"quantity": "activation energy of that mover's dilute flux in the easiest direction less the perfect crystal's, in eV (with the segregation energy counted)", "methods_and_checks": ["r²SCAN forms and saddles in the DFT code, from a learned potential's search, with the other methods as single points on those structures, scaled to their own lattices. They're at 0 K, with one defect in a small periodic cell. Each activation energy counts from the lowest state in its own cell, so a boundary that binds the mover can have a higher one than the crystal and still carry more. H, B, C, N and O were made to travel only as interstitials. This sort missed its lab check, of activation energies in metals. Differences between guests in one metal were off by 0.41 eV, or 148% of their measured size. Differences between metals' self-diffusion were off by 0.50 eV, or 54% of their measured size. Most guests' measurements are of the triple product, which includes segregation, and were compared with the route's top over the guest in the perfect crystal. The median of three of our higher-energy boundaries stood for a polycrystal. Each was taken in its easiest direction, though a real polycrystal needs the harder ones too."], "members": [{"member": "Mo (bcc)", "note": "For Sn as an interstitial, or on a site beside an interstitial Mo atom, at the boundary: its highest hop along [1-10] moves 4 atoms at once, by 8.3 Å in all, in a cell only 10.0 Å wide, so its barrier may depend on that width.", "r²SCAN": -2.49, "PBEsol": -2.26, "RPBE": -2.19}, {"member": "Rh (fcc)", "r²SCAN": -1.39, "PBEsol": -1.51, "RPBE": -1.3}, {"member": "Ir (fcc)", "r²SCAN": -1.78, "PBEsol": -1.9, "RPBE": -1.68}], "agreement": {"margin": 0.05, "all methods": {"on_each_member's_sign": {"agree": 3, "disagree": 0}, "on_each_pair's_order": {"agree": 3, "disagree": 0}}, "PBEsol against r²SCAN": {"on_each_member's_sign": {"agree": 3, "disagree": 0}, "on_each_pair's_order": {"agree": 3, "disagree": 0}, "mean_difference": -0.00333, "mean_absolute_difference_as_percent_of_the_mean_size": 8.3, "mean_absolute_difference_in_changes_between_members_as_percent_of_their_mean_size": 31.8}, "RPBE against r²SCAN": {"on_each_member's_sign": {"agree": 3, "disagree": 0}, "on_each_pair's_order": {"agree": 3, "disagree": 0}, "mean_difference": 0.163, "mean_absolute_difference_as_percent_of_the_mean_size": 8.7, "mean_absolute_difference_in_changes_between_members_as_percent_of_their_mean_size": 19.1}}}]}